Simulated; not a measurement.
{"material": "Pm-3m ScPd₃(100) on Pnma Sb₂Se₃(100)", "family": "metals on semiconductors and insulators", "design": {"substrate": "Sb2Se3", "film": "ScPd3", "fit": 1}, "method": "One abrupt interface between two stoichiometric slabs in vacuum, at 0 K, with the film strained to the substrate. Indices are on the axes of each space group's standard setting. Each crystal was relaxed beforehand in r²SCAN+rVV10 in VASP. The learned potential PET-MAD ranked its faces and endings, and with D3 chose the arrangement, and but for magnetic metals and some other magnets set the film's thinning and inner displacements and each slab's far face, which DFT holds as they are. r²SCAN+rVV10 in our DFT code (PAW, 480 eV, dipole correction) relaxed up to 6 Å on each side of the interface, and the same atoms of each slab alone, for up to three pairs of endings. The values are those of the pair with the highest work of separation less the cost of its two cuts, which is the potential's less what the bare slabs gain in DFT. Band edges are those of the unstrained bulk crystals in HSE06, plus any spin–orbit shift from r²SCAN in VASP, lined up by the atoms' potentials in each slab's middle, and followed to the interface along any field there.", "check_against_measurements": {"summary": "The barriers were compared with published measurements on 249 pairs, whatever face was measured and with a pair's two barriers related by its measured gap, and were 0.45 eV off for electrons and 0.53 for holes (root mean square), with the largest misses on wide gaps. Their differences between two substrates under one metal beat predicting none, though for electrons only narrowly without the gaps of over 5 eV, but those between two metals on one substrate didn't: they were 0.44 eV off against 0.38, though 70% of those measured at 0.2 eV or more had the right sign. The works were compared with those of 62 pairs, mostly from liquid drops on ceramics or glass and then raised by 28% (the median by which the solid metals' calculated surface energies exceed their liquids' measured surface tensions), and were 0.76 J/m² too high on average, most of all on nitrides, SiC and diamond, and their differences were worse than predicting none (1.04 against 0.54 J/m²). The dipole is unchecked. Where two metals' barriers were calculated to differ by 0.65 eV or more, the measured difference was typically a third of that, so a ranking of metals is the calculation's, and may not hold in real contacts. The 25 electron barriers that were calculated at 0.6 eV or less, with 1.5 eV or more for holes, were 0.5 eV too low on average. About a fifth of the library was added after this comparison: most of its magnets, ordered alloys and semimetals, every crystal of over 24 atoms, and those with Pr, Nd or a noble gas. Eleven electron barriers with those metals, seven of them Cr's, were then 0.77 eV off, or 0.43 without Cr on BN, which was 2.2 eV too low. Three more were stopped unfinished.", "properties": {"electron barrier": {"bar": "missed, with an error in a change of substrate of 0.63 eV, against a bar of 0.40 and 1.31 for predicting no change", "least_change_taken_as_resolved": "0.65 eV"}, "hole barrier": {"bar": "missed, with an error in a change of substrate of 0.80 eV, against a bar of 0.40 and 1.71 for predicting no change", "least_change_taken_as_resolved": "0.8 eV"}}, "failed": {"a barrier's change between two metals on one substrate": "an error of 0.44 eV, against a bar of 0.40 and 0.38 for predicting no change", "work of separation": "an error in a change of 1.04 J/m², against a bar of 0.45 and 0.54 for predicting no change"}}, "known_limit": "Against measurements of liquid metals on crystals with a gap, this method's works of separation did worse than predicting no change. They are those of ideal, clean faces, and can be many times the measured ones, above all on diamond, SiC and nitrides.", "warnings": ["Nothing tests how far the two crystals would react in time, or whether this interface could be grown. Other faces, endings or oxygen contents can give very different values."], "caution": "Some of these results are doubtful; see the notes after them.", "substrate": {"formula": "Sb2Se3", "space_group": "Pnma", "lattice_lengths_A": [11.993, 3.991, 11.636], "face": "(100)", "cells_in_the_ending": 1, "outer_planes_before_relaxing": "Se, SbSe at 0.9 Å, SbSe at 2.0 Å, SbSe at 3.0 Å", "on_the_relaxed_bare_face": "each element's outermost atom lies at a depth of 0.0 Å for Se and 0.9 Å for Sb", "hse06_gap_eV": 1.34, "r2scan_rvv10_gap_without_spin_orbit_coupling_eV": 1.12, "spin_orbit_coupling_included": true, "bare_ionisation_energy_eV": 5.47, "bare_electron_affinity_eV": 4.13}, "film": {"formula": "ScPd3", "space_group": "Pm-3m", "lattice_lengths_A": [3.966, 3.966, 3.966], "face": "(100)", "cells_in_the_ending": 1, "outer_planes_before_relaxing": "ScPd, Pd₂ at 2.0 Å", "on_the_relaxed_bare_face": "each element's outermost atom lies at a depth of 0.0 Å for Pd and 0.1 Å for Sc", "note": "The lattice lengths are the unstrained crystal's, and the bare levels the strained film's.", "bare_work_function_eV": 4.19}, "fit": "3 cells of ScPd₃(100) on 1 of Sb₂Se₃(100), with [010] along [010], in 46.4 Å² and 76 atoms; the film is strained by +0.7% and −2.2% in the plane and +1.0% along its normal", "values": {"electron_barrier_eV": -0.0, "hole_barrier_eV": 1.34, "work_of_separation_J_per_m2": 1.7, "shortest_distance_across_A": 2.47, "interface_dipole_eV": 0.06}, "standard_errors": {"electron_barrier_eV": 0.2, "hole_barrier_eV": 0.2, "interface_dipole_eV": 0.2}, "definitions": {"electron_barrier_eV": "The substrate's conduction edge less the Fermi level.", "hole_barrier_eV": "The Fermi level less the substrate's valence edge.", "work_of_separation_J_per_m2": "The energy to part the interface into two relaxed slabs, with the film still strained.", "shortest_distance_across_A": "The shortest distance between an atom of the substrate and one of the film.", "interface_dipole_eV": "How far joining raises the film's levels against the substrate's, from where a common vacuum level puts them.", "standard_errors": "Rough allowances for tied endings, a field in a slab, charge in r²SCAN's bands or a semimetal's gap on the k-mesh. They aren't statistical, and leave out the method's own error."}, "search": ["the learned potential PET-MAD, with D3's dispersion, relaxed 32 placings of 2 pairs of endings, and has a work of separation of 1.87 J/m² for this one", "Sb₂Se₃ ends, before relaxing and in one cell of its face, in Se, SbSe at 0.9 Å, SbSe at 2.0 Å, SbSe at 3.0 Å", "ScPd₃ ends, before relaxing and in one cell of its face, in ScPd, Pd₂ at 2.0 Å"], "other_endings": ["in the same DFT with ScPd₃ ending in Pd₂, ScPd at 2.0 Å, which ranks 0.34 J/m² behind: electron barrier 0.62 eV, hole barrier 0.72 eV, dipole +0.04 eV and work of separation 1.37 J/m², with a bare work function of 4.80 eV for ScPd₃ and Pd–Se nearest across (its joined cell's furthest atom, of Sb, moved 0.77 Å)"], "bonding": "shortest distance across 2.47 Å (Pd–Se, the film's atom first); contacts within 1.17 times their covalent radii and 0.7 Å of both atoms' shortest: Pd–Se 6.5 per nm² at 2.47–2.69 Å, Pd–Sb 2.2 per nm² at 2.51 Å, Sc–Se 10.8 per nm² at 2.64–3.03 Å", "structure": {"cell_A": [[3.991, 0.0, 0.0], [0.0, 11.636, 0.0], [0.0, 0.0, 48.0]], "symbols": "Se Sb Se Se Sb Sb Se Se Sb Se Se Sb Se Se Sb Sb Se Se Sb Se Se Sb Se Se Sb Sb Se Se Sb Se Se Sb Se Se Sb Sb Se Se Sb Se Pd Pd Sc Pd Pd Pd Sc Pd Pd Pd Sc Pd Pd Pd Sc Pd Pd Pd Sc Pd Pd Pd Sc Pd Pd Pd Sc Pd Pd Pd Sc Pd Pd Pd Sc Pd", "substrate_atoms": 40, "positions_from_the_learned_potential_A": [[0.99, 2.22, 6.59], [2.99, 0.53, 7.46], [2.99, 5.28, 7.41], [1.0, 10.08, 8.58], [0.99, 4.04, 8.65], [2.99, 7.88, 9.57], [2.99, 1.49, 9.84], [0.99, 6.42, 10.67], [0.99, 11.21, 10.91], [2.99, 9.39, 11.74], [1.0, 3.57, 12.69], [2.99, 5.38, 13.47], [2.99, 0.63, 13.68], [1.0, 7.3, 14.57], [1.0, 2.0, 14.85], [2.99, 9.64, 15.57], [2.99, 4.33, 15.85], [1.0, 11.0, 16.74], [1.0, 6.26, 16.96], [2.99, 8.07, 17.73], [1.0, 2.25, 18.69], [2.99, 0.44, 19.47], [2.99, 5.18, 19.68], [1.0, 10.15, 20.57], [1.0, 3.82, 20.85], [2.99, 7.81, 21.57], [2.99, 1.49, 21.85], [1.0, 6.45, 22.74], [1.0, 11.2, 22.95], [2.99, 9.39, 23.73], [1.0, 2.92, 24.93], [2.99, 4.6, 24.36], [3.01, 11.62, 26.15], [2.99, 5.83, 26.65], [1.01, 1.18, 27.43], [3.01, 8.42, 26.87], [3.01, 2.95, 28.75], [1.02, 11.11, 29.53], [1.01, 4.8, 29.22], [3.02, 8.01, 29.63], [3.02, 4.54, 41.41], [1.02, 6.48, 41.41], [3.02, 6.48, 39.53], [1.02, 4.54, 39.46], [3.02, 4.54, 37.48], [1.02, 6.48, 37.48], [3.02, 6.51, 35.54], [1.02, 4.54, 35.54], [3.02, 4.51, 33.63], [1.02, 6.53, 33.58], [3.02, 6.39, 31.7], [1.02, 4.54, 31.74], [3.02, 0.66, 41.41], [1.02, 2.6, 41.41], [3.02, 2.6, 39.53], [1.02, 0.66, 39.46], [3.02, 0.66, 37.48], [1.02, 2.6, 37.48], [3.02, 2.56, 35.54], [1.02, 0.62, 35.49], [3.02, 0.64, 33.49], [1.02, 2.58, 33.57], [3.02, 2.64, 31.43], [1.02, 0.8, 31.59], [3.02, 8.42, 41.41], [1.02, 10.36, 41.41], [3.02, 10.36, 39.53], [1.02, 8.42, 39.46], [3.02, 8.42, 37.48], [1.02, 10.36, 37.48], [3.02, 10.35, 35.48], [1.02, 8.46, 35.47], [3.02, 8.46, 33.4], [1.02, 10.35, 33.4], [3.02, 10.36, 31.24], [1.02, 8.34, 31.39]], "relaxed_positions_A": [[0.99, 2.22, 6.59], [2.99, 0.53, 7.46], [2.99, 5.28, 7.41], [1.0, 10.08, 8.58], [0.99, 4.04, 8.65], [2.99, 7.88, 9.57], [2.99, 1.49, 9.84], [0.99, 6.42, 10.67], [0.99, 11.21, 10.91], [2.99, 9.39, 11.74], [1.0, 3.57, 12.69], [2.99, 5.38, 13.47], [2.99, 0.63, 13.68], [1.0, 7.3, 14.57], [1.0, 2.0, 14.85], [2.99, 9.64, 15.57], [2.99, 4.33, 15.85], [1.0, 11.0, 16.74], [1.0, 6.26, 16.96], [2.99, 8.07, 17.73], [1.0, 2.25, 18.69], [2.99, 0.44, 19.47], [2.99, 5.18, 19.68], [1.0, 10.15, 20.57], [1.0, 3.82, 20.85], [2.99, 7.81, 21.57], [2.99, 1.49, 21.85], [1.0, 6.45, 22.74], [1.0, 11.2, 22.95], [2.99, 9.39, 23.73], [1.01, 2.89, 24.88], [3.0, 4.6, 24.36], [3.01, 11.58, 26.16], [2.97, 5.79, 26.62], [1.01, 1.12, 27.51], [3.01, 8.39, 26.97], [3.01, 2.97, 28.85], [1.02, 10.98, 29.53], [1.01, 4.85, 29.25], [3.02, 7.94, 29.6], [3.02, 4.55, 41.41], [1.02, 6.49, 41.42], [3.02, 6.49, 39.54], [1.02, 4.55, 39.47], [3.02, 4.55, 37.49], [1.02, 6.49, 37.49], [3.02, 6.52, 35.55], [1.02, 4.55, 35.53], [3.02, 4.52, 33.61], [1.02, 6.55, 33.56], [3.02, 6.38, 31.72], [1.02, 4.55, 31.74], [3.02, 0.67, 41.41], [1.02, 2.61, 41.42], [3.02, 2.61, 39.54], [1.02, 0.67, 39.47], [3.02, 0.67, 37.49], [1.02, 2.61, 37.49], [3.02, 2.58, 35.54], [1.02, 0.62, 35.49], [3.02, 0.65, 33.48], [1.02, 2.56, 33.54], [3.02, 2.65, 31.51], [1.02, 0.78, 31.54], [3.02, 8.43, 41.41], [1.02, 10.37, 41.42], [3.02, 10.37, 39.54], [1.02, 8.43, 39.47], [3.02, 8.43, 37.49], [1.02, 10.37, 37.49], [3.02, 10.36, 35.5], [1.02, 8.47, 35.48], [3.02, 8.47, 33.41], [1.02, 10.35, 33.4], [3.02, 10.41, 31.36], [1.02, 8.38, 31.35]], "largest_force_eV_per_A": 0.029}, "notes_on_the_results": {"warnings": ["The Fermi level has reached r²SCAN's own conduction band, whose carriers hold it back, so the barriers are less sure. The edges are read just behind the relaxed atoms.", "A negative barrier's size isn't reliable, since the edges were corrected after the charge had settled, and the k-mesh misses the band's extremum. It means that there is little or no barrier, and that the other is about the gap.", "The joined cell has rearranged, moving an atom of Se in Sb₂Se₃ by 2.5 Å, and another search could end elsewhere.", "The crystals have begun to react or mix, and the values include that. These atoms have lost at least half of their shortest bonds to their own crystal, and are bonded to the other: 1 Se of Sb₂Se₃ (from Sb to Pd), 1 Sb of Sb₂Se₃ (from Se to Pd) and 1 Se of Sb₂Se₃ (from Sb to Sc)."]}, "run_times": ["structure search with the learned potential PET-MAD and D3 (76 atoms): 231 s on 16 vCPUs (AMD EPYC).", "r²SCAN+rVV10 potentials and edges of a bulk crystal in our DFT code (20 atoms): 27 s on 16 vCPUs (AMD EPYC).", "HSE06 band edges of a bulk crystal in our DFT code (20 atoms): 43 s on 16 vCPUs (AMD EPYC).", "r²SCAN+rVV10 relaxation of a slab in our DFT code, 5 runs (36 to 76 atoms): 21 to 231 s each on 16 vCPUs (AMD EPYC, Intel Xeon).", "r²SCAN+rVV10 single point of a slab in our DFT code, 5 runs (36 to 76 atoms): 21 to 211 s each on 16 vCPUs (AMD EPYC, Intel Xeon)."]}